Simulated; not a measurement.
{"property": "segregation of a dopant, solute or vacancy to a planar fault", "host": "Ge", "host_structure": "diamond-cubic", "fault": "coherent twin boundary on (1 1 1)", "guest": "In on a site of Ge, neutral, with its carrier, as in a heavily doped crystal", "series": ["Guests on sites of Ge at the coherent twin boundary on (1 1 1) in diamond-cubic Ge"], "definition": "A segregation energy is that of the cell with the guest at a site, less that with it at the reference, 7.8 Å from the fault's middle. A negative one means that the fault binds the guest. The record is for this charge alone, which needn't be the stable one. The dopant's carrier stays in the cell, at 1.8×10²⁰ per cm³, so a shallow one stands for a heavily doped crystal, and not for a lone neutral dopant.", "method": "r²SCAN in VASP 6.6.1, with plane waves and PAW, in a fixed periodic cell of 240 sites, in which the faults lie 16 Å apart and the guest 13.9 Å from its images. The learned potential PET-MAD, which knows no charge, relaxed 20 starts, with the guest or its neighbours pushed off each site. r²SCAN relaxed every atom, from each ideal site, shaken and without symmetry. It took the PAW files Ge and In_d, and our own optimiser moved the atoms. Any Bader charges are critic2's, on VASP's grid, and any moments are within the PAW spheres. The plane waves had a cutoff of 350 eV, with Gaussian smearing of 0.05 eV, and energies are taken to zero width. It was relaxed on 3×3×1 k-points, and its energy is on 5×5×2. Each final structure was run with and without spin, on the coarser mesh, unless it had closed shells and a gap of over 0.4 eV, and the lower state kept. HSE06 and PBEsol repeated the main sites as single points on r²SCAN's structures, at 350 and 350 eV. The structures were scaled by 1.004 for PBEsol, which brings the pure host to that functional's own volume. HSE06 began from r²SCAN's spin, at the one k-point (¼, ¼, ¼) and with a coarser grid for the orbitals, and its energies add r²SCAN's change from those to its own mesh and grid. There is no spin–orbit coupling, and no vibration or temperature. Neighbours are listed out to 3.00 Å, or to 1.22 times the nearest one's distance if that is more. The clean fault's and the perfect crystal's values are from smaller cells, with their own meshes and cutoffs.", "known_errors": "No segregation energy has been checked against a measurement. Wider or longer cells moved ten guests' energies by 0.003 eV (3%) on average, and at most by 0.019. A search with about three times the starts, and harder shakes, changed one of 32 cases drawn at random by over 0.01 eV: an interstitial H, by 0.08. None of those guests had a lone pair. Any checks and tests that are quoted were made in another program, our DFT code, on like cells. On 33 cases in semiconductors, the two programs' segregation energies differed on average by 0.005 eV (2%) in r²SCAN and 0.004 (2%) in HSE06, and at most by 0.04 of 1.5 eV.", "doubts": ["Some of these results are doubtful; see the notes after them."], "segregation_energy_on_the_site_nearest_the_fault's_middle_eV": {"r2SCAN": -0.043, "HSE06": -0.045, "PBEsol": -0.032}, "agreement": "The methods agree on the sign. They span 0.013, or 32% of their mean size.", "sites": [{"height_ang": -1.24, "segregation_energy_eV": {"r2SCAN": -0.043, "HSE06": -0.045, "PBEsol": -0.032}, "r2SCAN": {"without_the_guest": {"stacking": "hexagonal", "neighbours_ang": "3 Ge at 2.460, 1 Ge at 2.479"}, "neighbours_ang": "3 Ge at 2.568, 1 Ge at 2.573", "move_off_the_site_ang": 0.02, "bader_charge_e": 0.4, "segregation_on_the_coarser_mesh_eV": -0.038}}, {"height_ang": -2.06, "segregation_energy_eV": {"r2SCAN": -0.021, "HSE06": -0.024, "PBEsol": -0.014}, "r2SCAN": {"without_the_guest": {"stacking": "cubic", "neighbours_ang": "4 Ge at 2.459"}, "neighbours_ang": "1 Ge at 2.559, 3 Ge at 2.569", "move_off_the_site_ang": 0.0, "bader_charge_e": 0.4, "segregation_on_the_coarser_mesh_eV": -0.016}}, {"height_ang": -4.52, "segregation_energy_eV": {"r2SCAN": -0.002}, "r2SCAN": {"without_the_guest": {"stacking": "cubic", "neighbours_ang": "4 Ge at 2.458"}, "neighbours_ang": "1 Ge at 2.557, 3 Ge at 2.562", "move_off_the_site_ang": 0.01, "bader_charge_e": 0.4, "segregation_on_the_coarser_mesh_eV": 0.0}}, {"height_ang": -5.33, "segregation_energy_eV": {"r2SCAN": -0.002}, "r2SCAN": {"without_the_guest": {"stacking": "cubic", "neighbours_ang": "4 Ge at 2.459"}, "neighbours_ang": "4 Ge at 2.563", "move_off_the_site_ang": 0.01, "bader_charge_e": 0.4, "segregation_on_the_coarser_mesh_eV": 0.0}}, {"height_ang": -7.79, "role": "the reference", "stands_at_eV": 0.0, "r2SCAN": {"without_the_guest": {"stacking": "cubic", "neighbours_ang": "4 Ge at 2.459"}, "neighbours_ang": "4 Ge at 2.561", "move_off_the_site_ang": 0.0, "bader_charge_e": 0.4}}], "relaxation_volume_at_the_reference_from_the_cell's_pressure_r2SCAN_ang3": 11.2, "clean_fault_r2SCAN": {"energy_mJ_per_m2": 33.8, "expansion_along_the_normal_ang": 0.009, "volume_for_each_site_ang3": 22.92}, "perfect_crystal_r2SCAN": {"space_group": "Fd-3m (227)", "unstrained_cell_to_which_the_indices_refer": {"a_ang": 5.68, "b_ang": 5.68, "c_ang": 5.68, "alpha": 90.0, "beta": 90.0, "gamma": 90.0}, "bulk_modulus_at_fixed_shape_and_sites_GPa": 73, "unstrained_gap_on_its_own_denser_mesh_eV": 0.37}, "structures_r2SCAN": {"about": "The atoms are those nearest the guest, in Å from it, with z along the fault's normal.", "cell_ang": [[12.049, -6.957, 0.0], [0.0, 13.913, 0.0], [0.0, 0.0, 32.812]], "at_a_height_of_-1.24_ang": ["In 0.000 0.000 0.000", "Ge 2.090 1.206 -0.876", "Ge -0.001 -2.413 -0.876", "Ge -2.090 1.206 -0.876", "Ge 0.000 0.000 2.573", "Ge -2.043 3.491 -0.027", "Ge 2.043 3.491 -0.027", "Ge 4.045 0.023 -0.027", "Ge 2.002 -3.515 -0.027", "Ge -4.045 0.023 -0.026", "Ge -2.002 -3.515 -0.027", "Ge 2.008 1.159 3.332", "Ge 0.000 -2.319 3.332", "Ge -2.008 1.159 3.331", "Ge 2.040 1.177 -3.308", "Ge 0.000 -2.356 -3.308", "Ge -2.039 1.177 -3.308"], "at_the_reference": ["In 0.000 0.000 0.000", "Ge 0.001 0.000 2.560", "Ge 2.090 1.207 -0.860", "Ge 0.000 -2.414 -0.860", "Ge -2.090 1.207 -0.859", "Ge -2.008 -1.159 3.313", "Ge 4.044 0.020 -0.016", "Ge 2.009 -1.159 3.313", "Ge 2.005 -3.512 -0.016", "Ge -4.044 0.020 -0.016", "Ge 0.000 2.319 3.313", "Ge -2.039 3.492 -0.016", "Ge 2.040 3.492 -0.016", "Ge -2.005 -3.513 -0.016", "Ge 2.041 1.178 -3.294", "Ge -2.041 1.178 -3.294", "Ge 0.000 -2.357 -3.294"]}, "notes_on_the_results": {"doubts": ["In HSE06 a structure had a closed gap at its one k-point."]}, "run_times": ["r²SCAN relaxation of the perfect crystal, in VASP (2 atoms): 169 s on 16 vCPUs (AMD EPYC).", "r²SCAN relaxation of a fault, with single points of it and of the perfect crystal, in VASP (20 atoms): 282 s on 32 vCPUs (AMD EPYC).", "a search of a guest's sites and forms on the learned potential PET-MAD (240 atoms): 68 s on 16 vCPUs (Intel Xeon).", "r²SCAN runs of the wide cell without a guest, in VASP, 2 runs (240 atoms): 2,106 to 7,865 s each on 32 vCPUs (Intel Xeon).", "r²SCAN relaxation and single point of a guest at one site, in VASP, 5 runs (240 atoms): 8,185 to 15,957 s each on 32 vCPUs (AMD EPYC, Intel Xeon).", "HSE06 single points on r²SCAN's structures, in VASP, 3 runs (240 atoms): 3,499 to 6,292 s each on 32 vCPUs (AMD EPYC).", "PBEsol search for the perfect crystal's volume, in VASP (2 atoms): 15 s on 16 vCPUs (AMD EPYC).", "PBEsol single points on r²SCAN's structures, in VASP, 3 runs (240 atoms): 6,016 to 8,547 s each on 32 vCPUs (AMD EPYC)."]}